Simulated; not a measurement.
{"title": "Mo dissolved in ordered Ti₂CN", "series": ["Guests in ordered Ti₂CN, between the sites", "Guests in ordered Ti₂CN, on the Ti site", "Mo in conducting nitrides, between the sites", "Mo in conducting nitrides, on a metal's site"], "method": "Plane-wave PAW DFT in our DFT code, in a neutral periodic cell of the ideal crystal, of fixed size, at 0 K, with no zero-point energy or spin–orbit coupling. The learned potential PET-OMat-S 1.0 proposed starting structures, and gives none of the values. r²SCAN relaxed them with quicker settings: a 2×2×2 k-mesh, a smearing of 0.2 eV, coarser grids, larger cores for a host's late metals, and plane waves that fade out around 390 eV. r²SCAN's energies are single points at those structures, on a 6×6×6 mesh (interpolated from a coarser one) with that cutoff at 510 eV and a search for lower electronic and magnetic states, and are extrapolated from a smearing of 0.1 eV to none. PBEsol, RPBE and optB86b-vdW gave single points on the coarse mesh, with spin only where r²SCAN has moments and with those structures stretched to each one's own lattice, and take r²SCAN's correction for the mesh.", "definitions": "A solution energy is that of putting one guest atom in the crystal, and is positive where that costs energy. The guest comes from body-centred cubic Mo. A removed host atom joins its own pure element (hexagonal close-packed Ti; diamond; N₂ gas), so energies for different sites aren't for one equilibrium. A relaxation volume is by how much the defect would swell the crystal at a fixed shape (which the bulk modulus also assumes), from the cell's pressure. The strain energy is roughly what that swelling would take off the solution energy, and hasn't been taken off.", "known_errors": "These solution energies haven't been checked against measurements. In tests, a final mesh 1.6 times as dense moved 9 solution energies by 0.03 eV on average (0.9% of their size, and 0.06 eV at most). Cells of twice the size moved 15 solution energies by 0.05 eV on average (1.4% of their size, and 0.19 eV at most). VASP in our DFT code's place moved 9 solution energies by 0.01 eV on average (0.3% of their size, and 0.03 eV at most).", "host": {"name": "ordered Ti₂CN", "structure": "rock salt with C and N in the γ-LiFeO₂ order, as a model of the random alloy", "space_group": "I4_1/amd (141)", "r²SCAN lattice constants, Å": [4.272, 4.272, 8.582], "r²SCAN bulk modulus, GPa": 280, "supercell": "128 sites, at least 12.08 Å from their images", "formation energy, eV per atom": {"r²SCAN": -1.54, "PBEsol": -1.47, "RPBE": -1.24, "optB86b-vdW": -1.49}, "r²SCAN mean Bader charges, e": {"Ti": 1.83, "C": -1.9, "N": -1.76}}, "sites": {"on the Ti site": {"solution energy, eV": {"against pure Ti": {"r²SCAN": 2.52, "PBEsol": 2.27, "RPBE": 2.22, "optB86b-vdW": 2.33}}, "agreement": "r²SCAN, PBEsol, RPBE and optB86b-vdW put it from 2.22 to 2.52 eV, a spread of 12% of r²SCAN's value.", "in r²SCAN": {"guest's nearest atoms' distances, Å": {"C": [2.07, 2.16, 2.16], "N": [2.17, 2.17, 2.28]}, "guest's Bader charge, e": 1.54, "guest's Bader volume, Å³": 11.2, "guest's moment, μB": 0.0, "relaxation volume, Å³": 0.8, "those distances in the perfect crystal, Å": {"C": [2.12, 2.14, 2.14], "N": [2.14, 2.14, 2.17]}, "guest's distance from the site, Å": 0.08, "largest move of a host atom, Å": 0.03, "strain energy of the fixed cell, eV": 0.0, "atoms around the guest (x y z from it, Å)": "C 0.00 0.00 2.07; C 0.00 -2.16 -0.11; C 0.00 2.16 -0.11; N 2.16 0.00 -0.10; N -2.16 0.00 -0.10; N 0.00 0.00 -2.28; Ti 0.00 -2.14 2.02; Ti 0.00 2.14 2.02; Ti 2.14 0.00 2.06; Ti -2.14 0.00 2.06; Ti -2.13 -2.13 -0.13; Ti 2.13 -2.13 -0.13; Ti -2.13 2.13 -0.13; Ti 2.13 2.13 -0.13; Ti 0.00 -2.12 -2.23; Ti 0.00 2.12 -2.23; Ti -2.13 0.00 -2.29; Ti 2.13 0.00 -2.29"}}, "added, as an interstitial": {"solution energy, eV": {"r²SCAN": 9.97, "PBEsol": 9.73, "RPBE": 9.23, "optB86b-vdW": 9.62}, "agreement": "r²SCAN, PBEsol, RPBE and optB86b-vdW put it from 9.23 to 9.97 eV, a spread of 7% of r²SCAN's value.", "in r²SCAN": {"form": "The guest lies off the sites, 0.92 Å from the nearest. Empty or shared site: Ti (0.9 Å from the guest). An atom of Ti (2.1 Å from the guest) lies off the sites, 1.85 Å from an atom of N.", "guest's nearest atoms' distances, Å": {"N": [1.91], "C": [1.92, 2.17, 2.17], "Ti": [2.06, 2.38]}, "guest's Bader charge, e": 0.91, "guest's Bader volume, Å³": 11.4, "guest's moment, μB": 0.0, "relaxation volume, Å³": 25.1, "atoms around the guest (x y z from it, Å)": "N 0.00 -1.76 0.74; C 0.00 0.70 -1.78; Ti 0.00 1.49 1.43; C -1.96 0.67 0.65; C 1.96 0.67 0.65; Ti 0.00 -1.63 -1.74; Ti 2.14 0.70 -1.57; Ti -2.14 0.70 -1.57; Ti -2.17 -1.53 0.71; Ti 2.17 -1.53 0.71; N 2.13 -1.50 -1.54; N -2.13 -1.50 -1.54; N 0.00 0.61 3.09; N 0.00 3.14 0.58; Ti 0.00 -1.50 2.85; Ti 0.00 2.83 -1.54", "strain energy of the fixed cell, eV": 0.44}}}, "run_times": ["r²SCAN relaxation of the perfect supercell, in our DFT code (128 atoms): 63 s on 16 vCPUs (AMD EPYC).", "r²SCAN single points at the full cutoff, on the fine mesh with a search for lower electronic states, and on the coarse mesh, in our DFT code, 5 runs (128 to 129 atoms): 909 to 1,418 s each on 16 vCPUs (AMD EPYC).", "single points in PBEsol, RPBE, optB86b-vdW, in our DFT code, 3 runs (128 to 129 atoms): 143 to 674 s each on 8 vCPUs (AMD EPYC).", "relaxations of a reference crystal or molecule in each functional, in our DFT code, 10 runs (1 to 8 atoms): 5 to 119 s each on 8 vCPUs (AMD EPYC).", "a search for single sites' forms with the learned potential PET-OMat-S 1.0, which only proposes structures (128 atoms): 100 s on 4 vCPUs (AMD EPYC).", "r²SCAN relaxations of one site, in our DFT code (128 atoms): 367 s on 8 vCPUs (Intel Xeon).", "a search for forms and paths with the learned potential PET-OMat-S 1.0, which only proposes structures (129 atoms): 1,967 s on 8 vCPUs (AMD EPYC).", "a stretch of the search for the lowest path, which is many r²SCAN relaxations and elastic bands, in our DFT code, 3 runs (129 atoms): 2,115 to 3,192 s each on 16 vCPUs (AMD EPYC).", "r²SCAN single points at the full cutoff, on the fine mesh with a search for lower electronic states, and on the coarse mesh, in our DFT code, 2 runs (129 atoms): 775 to 803 s each on 32 vCPUs (Intel Xeon).", "single points in HSE06, in our DFT code (129 atoms): 50 s on one H200."]}